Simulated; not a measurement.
{"material": "amorphous Si₄₅Y₂₆Mg₂₀Ti₉ oxide", "family": "silicate, aluminate and oxynitride glasses", "design": {"Al": 0, "Mg": 20, "Sr": 0, "La": 0, "Y": 26, "Sc": 0, "Ta": 0, "Ti": 9, "nitrogen": 0}, "nominal_atomic_percent": {"Si": 16.85, "Y": 9.74, "Mg": 7.49, "Ti": 3.37, "O": 62.55}, "method": "One small cell of this glass, which a learned potential quenched from the melt. r²SCAN in the DFT code relaxed the atoms without spin, in a cell whose volume the potential had set, and HSE06 was run on the result. A gap lies between a cell's highest filled and lowest empty levels at Γ, so tail and defect states count. The formation energy is from the elements' crystals and O₂ and N₂ molecules, with no correction. The quench is many orders of magnitude faster than any real melt's, and the glass has no hydrogen or pores, so a deposited film may be denser or lighter. This composition may crystallise or unmix when it is really melted.", "check_against_measurements": "None of these values has been checked against measurements.", "atoms_in_the_cell": {"Mg": 6, "O": 50, "Si": 14, "Ti": 2, "Y": 8}, "shows_crystalline_order": false, "formation_energy_ev_per_atom": -3.172, "r2scan_gap_ev": 4.168, "hse06_gap_ev": 5.439, "relaxation": {"converged": true, "steps": 10, "energy_change_ev": -0.2, "largest_force_left_ev_per_angstrom": 0.05}, "structure_from_the_learned_potential": {"cubic_cell_side_angstrom": 10.179, "positions_angstrom": {"Mg": [[5.319, 1.164, 7.19], [2.01, 8.327, 0.863], [1.936, 3.523, 3.949], [1.461, 6.611, 8.686], [9.446, 9.024, 3.202], [9.995, 6.142, 3.388]], "O": [[0.625, 9.358, 6.861], [1.74, 2.864, 8.376], [3.806, 3.134, 3.99], [8.537, 9.419, 0.062], [6.334, 10.121, 5.874], [1.739, 2.783, 5.814], [6.565, 2.978, 3.568], [8.896, 0.104, 4.909], [0.116, 7.816, 4.57], [8.432, 8.274, 6.449], [0.503, 4.578, 2.154], [8.192, 5.474, 3.864], [3.647, 0.576, 2.111], [0.875, 4.914, 9.724], [5.857, 8.392, 8.947], [4.709, 8.541, 3.222], [2.538, 4.971, 6.984], [8.73, 0.464, 2.26], [0.414, 7.995, 9.699], [3.059, 7.043, 5.653], [5.686, 7.382, 5.625], [0.628, 6.726, 6.829], [7.534, 8.53, 3.905], [6.124, 6.872, 1.051], [5.733, 4.704, 5.194], [6.875, 2.249, 8.197], [0.466, 2.171, 0.16], [6.2, 9.892, 1.517], [9.375, 7.479, 1.828], [2.357, 6.374, 1.066], [1.282, 5.298, 4.571], [9.132, 3.636, 8.753], [1.348, 1.804, 2.994], [8.13, 6.966, 9.567], [2.772, 3.843, 0.94], [5.765, 5.785, 8.908], [2.332, 10.117, 9.524], [5.089, 0.926, 9.393], [3.255, 7.372, 8.523], [3.974, 9.883, 7.286], [1.284, 9.457, 2.267], [8.063, 3.669, 6.438], [4.107, 2.801, 7.312], [9.398, 1.468, 7.462], [3.964, 8.65, 0.703], [9.37, 2.9, 4.23], [5.263, 3.242, 0.138], [5.088, 5.063, 2.737], [7.485, 1.686, 0.424], [2.439, 0.055, 4.555]], "Si": [[7.645, 9.307, 5.343], [2.632, 3.289, 7.026], [7.663, 0.201, 1.114], [0.449, 3.381, 9.257], [2.197, 0.401, 2.995], [6.178, 2.099, 9.692], [5.188, 3.871, 3.862], [9.143, 7.84, 0.292], [1.835, 6.048, 5.849], [4.694, 9.421, 1.896], [8.368, 2.698, 7.654], [6.487, 7.071, 9.648], [1.609, 4.962, 1.062], [10.039, 8.102, 6.139]], "Ti": [[4.025, 8.973, 8.875], [7.87, 3.853, 4.626]], "Y": [[3.22, 1.866, 0.054], [0.299, 0.027, 8.884], [4.863, 5.93, 6.859], [9.559, 2.482, 2.137], [4.173, 8.936, 5.347], [4.578, 5.286, 0.668], [6.316, 6.805, 3.579], [0.482, 1.057, 5.491]]}}, "structure_relaxed_by_dft": {"cubic_cell_side_angstrom": 10.179, "positions_angstrom": {"Mg": [[5.302, 1.154, 7.184], [2.026, 8.365, 0.803], [2.107, 3.473, 3.95], [1.361, 6.631, 8.662], [9.459, 9.031, 3.193], [10.05, 6.135, 3.421]], "O": [[0.611, 9.358, 6.863], [1.726, 2.858, 8.393], [3.967, 3.011, 3.841], [8.468, 9.42, 0.082], [6.337, 10.116, 5.856], [1.859, 2.768, 5.801], [6.769, 3.027, 3.383], [8.932, 0.116, 4.908], [0.148, 7.821, 4.546], [8.437, 8.288, 6.413], [0.428, 4.603, 2.136], [8.249, 5.493, 3.921], [3.614, 0.559, 2.153], [0.879, 4.92, 9.719], [5.828, 8.387, 8.889], [4.694, 8.506, 3.224], [2.534, 4.969, 7.033], [8.742, 0.486, 2.261], [0.35, 8.015, 9.712], [3.129, 6.993, 5.73], [5.716, 7.283, 5.561], [0.625, 6.724, 6.789], [7.555, 8.56, 3.893], [6.109, 6.892, 0.995], [5.834, 4.557, 5.091], [6.852, 2.238, 8.223], [0.421, 2.198, 0.196], [6.186, 9.917, 1.581], [9.294, 7.47, 1.832], [2.316, 6.398, 1.112], [1.389, 5.27, 4.56], [9.11, 3.677, 8.785], [1.335, 1.79, 3.035], [8.105, 6.972, 9.522], [2.734, 3.862, 1.01], [5.723, 5.792, 8.858], [2.266, 10.158, 9.571], [5.031, 0.916, 9.413], [3.105, 7.476, 8.677], [3.967, 9.878, 7.29], [1.258, 9.444, 2.256], [7.992, 3.708, 6.487], [4.149, 2.861, 7.324], [9.391, 1.523, 7.477], [3.978, 8.69, 0.693], [9.402, 2.918, 4.325], [5.22, 3.241, 0.15], [5.162, 5.048, 2.667], [7.43, 1.688, 0.444], [2.407, 0.001, 4.571]], "Si": [[7.661, 9.339, 5.319], [2.651, 3.296, 7.066], [7.642, 0.221, 1.148], [0.432, 3.382, 9.278], [2.161, 0.358, 3.026], [6.12, 2.084, 9.704], [5.32, 3.799, 3.708], [9.075, 7.843, 0.298], [1.869, 6.034, 5.866], [4.683, 9.414, 1.922], [8.34, 2.743, 7.686], [6.457, 7.067, 9.59], [1.573, 4.985, 1.079], [10.036, 8.108, 6.104]], "Ti": [[4.026, 8.991, 8.881], [7.886, 3.897, 4.653]], "Y": [[3.175, 1.845, 0.162], [0.254, 0.013, 8.879], [4.958, 5.768, 6.73], [9.507, 2.515, 2.231], [4.221, 8.897, 5.359], [4.549, 5.321, 0.656], [6.381, 6.815, 3.504], [0.467, 1.111, 5.507]]}}, "run_times": ["a learned potential's quench at 7 K/ps in LAMMPS, 4 melts to a run, 4 runs (398 to 403 atoms): 3,920 to 4,478 s each on 4 vCPUs (AMD EPYC).", "a learned potential's quench of 6 small cells in LAMMPS (80 atoms): 271 s on 4 vCPUs (AMD EPYC).", "r²SCAN relaxation, 6 runs (80 to 83 atoms): 29 to 85 s each on 16 vCPUs (AMD EPYC, Intel Xeon).", "r²SCAN single point, 6 runs (80 to 83 atoms): 6 to 9 s each on 16 vCPUs (AMD EPYC, Intel Xeon).", "HSE06 single point, 6 runs (80 to 83 atoms): 14 to 29 s each on 16 vCPUs (AMD EPYC, Intel Xeon)."]}